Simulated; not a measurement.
{"material": "amorphous Al₃₈Mg₃₂La₂₁Si₉ oxide", "family": "silicate, aluminate and oxynitride glasses", "design": {"Al": 38, "Mg": 32, "Sr": 0, "La": 21, "Y": 0, "Sc": 0, "Ta": 0, "Ti": 0, "nitrogen": 0}, "nominal_atomic_percent": {"Al": 15.93, "Mg": 13.42, "La": 8.8, "Si": 3.77, "O": 58.07}, "method": "One small cell of this glass, which a learned potential quenched from the melt. r²SCAN in the DFT code relaxed the atoms without spin, in a cell whose volume the potential had set, and HSE06 was run on the result. A gap lies between a cell's highest filled and lowest empty levels at Γ, so tail and defect states count. The formation energy is from the elements' crystals and O₂ and N₂ molecules, with no correction. The quench is many orders of magnitude faster than any real melt's, and the glass has no hydrogen or pores, so a deposited film may be denser or lighter. This composition may crystallise or unmix when it is really melted.", "check_against_measurements": "None of these values has been checked against measurements.", "atoms_in_the_cell": {"Al": 13, "La": 7, "Mg": 11, "O": 47, "Si": 3}, "shows_crystalline_order": false, "formation_energy_ev_per_atom": -3.152, "r2scan_gap_ev": 4.089, "hse06_gap_ev": 5.133, "relaxation": {"converged": true, "steps": 14, "energy_change_ev": -0.117, "largest_force_left_ev_per_angstrom": 0.032}, "structure_from_the_learned_potential": {"cubic_cell_side_angstrom": 10.185, "positions_angstrom": {"Al": [[3.904, 0.908, 1.975], [4.067, 2.311, 7.267], [2.168, 4.198, 8.707], [0.014, 3.65, 4.887], [4.317, 6.421, 7.408], [3.664, 9.427, 7.063], [0.334, 6.332, 3.617], [0.761, 8.918, 5.42], [3.716, 9.118, 4.389], [7.042, 0.766, 2.771], [6.822, 5.058, 9.17], [6.305, 0.427, 5.923], [1.059, 1.626, 7.073]], "La": [[1.285, 7.313, 8.295], [6.915, 3.706, 5.907], [3.117, 4.646, 4.875], [7.667, 4.287, 2.268], [6.507, 1.845, 9.483], [4.928, 8.083, 1.288], [1.384, 9.045, 1.788]], "Mg": [[10.013, 5.488, 0.437], [4.27, 3.922, 0.507], [2.203, 0.939, 9.505], [8.098, 7.878, 6.687], [8.771, 0.745, 4.815], [8.058, 8.01, 2.851], [9.57, 3.422, 8.361], [1.965, 1.452, 4.512], [9.385, 1.773, 0.749], [1.478, 3.011, 1.751], [9.12, 10.031, 8.024]], "O": [[3.183, 0.411, 3.532], [7.364, 8.252, 0.979], [8.07, 6.006, 10.007], [5.925, 4.979, 3.995], [9.96, 7.684, 0.231], [6.236, 7.608, 3.548], [9.772, 3.684, 1.097], [7.629, 3.881, 8.163], [3.547, 2.575, 1.717], [8.61, 3.405, 4.228], [3.478, 8.091, 3.031], [4.901, 9.561, 5.705], [3.659, 7.963, 7.979], [0.515, 8.072, 3.891], [3.302, 10.01, 0.702], [1.291, 2.628, 8.606], [2.509, 8.951, 5.728], [2.279, 4.612, 0.342], [0.459, 0.47, 5.292], [5.645, 6.046, 8.428], [4.609, 6.587, 5.603], [6.209, 3.98, 0.252], [6.763, 1.347, 4.476], [2.544, 2.158, 6.216], [2.819, 5.436, 7.48], [3.833, 3.248, 8.807], [10.047, 8.044, 6.61], [9.967, 2.779, 6.444], [9.046, 6.246, 2.672], [8.668, 1.448, 9.107], [4.239, 5.7, 1.552], [0.908, 0.093, 8.024], [5.89, 1.651, 7.132], [0.968, 1.078, 1.11], [1.316, 3.08, 3.79], [7.861, 9.891, 6.353], [8.155, 8.365, 8.612], [7.595, 1.931, 1.584], [3.665, 0.665, 8.036], [5.54, 0.241, 2.04], [2.433, 7.289, 0.437], [7.248, 6.421, 5.752], [4.622, 3.621, 6.104], [1.673, 5.818, 2.549], [8.412, 9.908, 3.155], [0.491, 5.147, 8.747], [0.61, 5.311, 5.019]], "Si": [[2.677, 5.93, 1.275], [8.352, 7.649, 10.042], [6.017, 6.473, 4.68]]}}, "structure_relaxed_by_dft": {"cubic_cell_side_angstrom": 10.185, "positions_angstrom": {"Al": [[3.899, 0.819, 1.967], [4.082, 2.331, 7.244], [2.209, 4.195, 8.711], [0.116, 3.655, 4.86], [4.318, 6.441, 7.441], [3.64, 9.475, 7.058], [0.243, 6.378, 3.618], [0.724, 8.964, 5.399], [3.689, 9.085, 4.39], [7.0, 0.738, 2.758], [6.82, 5.095, 9.198], [6.29, 0.466, 5.89], [1.082, 1.652, 7.091]], "La": [[1.288, 7.285, 8.242], [6.943, 3.701, 5.911], [3.334, 4.693, 4.606], [7.705, 4.234, 2.276], [6.493, 1.9, 9.451], [4.908, 8.006, 1.327], [1.373, 8.982, 1.766]], "Mg": [[10.06, 5.501, 0.509], [4.256, 3.891, 0.547], [2.209, 0.906, 9.501], [8.091, 7.933, 6.707], [8.777, 0.892, 4.749], [8.014, 8.048, 2.882], [9.594, 3.45, 8.396], [1.991, 1.433, 4.514], [9.353, 1.732, 0.748], [1.486, 2.927, 1.705], [9.126, 10.065, 8.007]], "O": [[3.132, 0.348, 3.496], [7.368, 8.24, 0.998], [8.098, 6.008, 10.031], [5.988, 5.007, 4.044], [9.972, 7.676, 0.255], [6.208, 7.654, 3.61], [9.756, 3.652, 1.101], [7.62, 3.911, 8.182], [3.567, 2.475, 1.666], [8.71, 3.245, 4.226], [3.42, 8.004, 3.07], [4.874, 9.608, 5.692], [3.656, 7.997, 7.939], [0.48, 8.11, 3.874], [3.294, 9.91, 0.711], [1.333, 2.627, 8.628], [2.476, 8.986, 5.728], [2.314, 4.532, 0.351], [0.432, 0.516, 5.268], [5.63, 6.093, 8.497], [4.649, 6.591, 5.637], [6.193, 4.039, 0.302], [6.715, 1.385, 4.435], [2.582, 2.07, 6.225], [2.826, 5.471, 7.554], [3.911, 3.281, 8.784], [10.028, 8.084, 6.598], [10.044, 2.859, 6.466], [8.881, 6.245, 2.819], [8.665, 1.483, 9.087], [4.042, 5.524, 1.899], [0.917, 0.114, 8.026], [5.893, 1.71, 7.085], [0.948, 1.033, 1.078], [1.419, 3.082, 3.744], [7.851, 9.953, 6.333], [8.181, 8.389, 8.639], [7.536, 1.89, 1.548], [3.732, 0.682, 8.087], [5.513, 0.127, 2.076], [2.622, 7.213, 0.37], [7.284, 6.449, 5.797], [4.606, 3.646, 6.031], [1.303, 5.945, 2.23], [8.394, 9.939, 3.163], [0.511, 5.154, 8.8], [0.705, 5.32, 4.92]], "Si": [[2.604, 5.875, 1.266], [8.363, 7.651, 10.063], [6.062, 6.505, 4.735]]}}, "run_times": ["a learned potential's quench at 7 K/ps in LAMMPS, 4 melts to a run, 4 runs (398 to 403 atoms): 3,916 to 4,003 s each on 4 vCPUs (AMD EPYC).", "a learned potential's quench of 6 small cells in LAMMPS (81 atoms): 186 s on 4 vCPUs (AMD EPYC).", "r²SCAN relaxation, 6 runs (79 to 81 atoms): 38 to 96 s each on 16 vCPUs (AMD EPYC).", "r²SCAN single point, 6 runs (79 to 81 atoms): 9 to 10 s each on 16 vCPUs (AMD EPYC).", "HSE06 single point, 6 runs (79 to 81 atoms): 20 to 23 s each on 16 vCPUs (AMD EPYC)."]}